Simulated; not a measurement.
{"property": "how strain changes a point defect's energies", "host": "hexagonal La2O3", "formula": "La2O3", "defect": "Sr on a site of La", "symbol": "Sr_La", "method": "Plane-wave PAW DFT, in a supercell of 120 sites with one k-point away from Γ, Gaussian smearing of 0.01 eV and no symmetry, at 0 K and without vibrations, dispersion or spin–orbit coupling. Each charge starts from its own lowest site, structure and spin, which a search of many sites, rebonded shapes and random moves had found in r²SCAN and HSE06, without strain and with an older build. HSE06 relaxed the atoms to 0.005 eV/Å without strain, and to 0.01 at each strain of the series. DD-r²SCAN and r²SCAN each moved the atoms again, without strain. Each method has its own lattice and elastic constants, and its cutoff's middle is 510 eV in HSE06, 570 eV in DD-r²SCAN and 570 eV in r²SCAN. DD-r²SCAN is a dielectric-dependent global hybrid on r²SCAN, whose 22.5% of exact exchange is the inverse of r²SCAN's optical permittivity. Each relaxed cell was searched for lower electronic states. A strained one starts from the unstrained structure and magnetic order, so another form may come lower under strain. Dipoles come from the stress less the perfect supercell's, averaged over the defect's own symmetry. Charged formation energies have Kumagai and Oba's correction, with r²SCAN's static permittivity and its slope in the strain. Their dipoles take the band edge's own slope, in place of the program's estimated offset.", "known_error": "Against measurements, and as a share of their mean size, HSE06 missed the volumes of 12 dopants in Si, Ge, GaAs and diamond by 20% on average, the pressure shifts of 16 levels in Si, Ge, GaAs and InP by 19%, and the traceless dipoles of 6 defects in Si and diamond by 26%, with every clear sign right. Most of those levels' shifts are largely the band's own. No other host was checked, and so no oxide or nitride.", "definitions": "Strain and stress are positive in tension. The conventional cell's a lies along x and its b in the plane of x and y, and tensors are listed as xx, yy, zz, yz, xz and xy. The elastic dipole is minus the formation energy's slope in the strain, with the atoms' chemical potentials fixed. The relaxation volume is that energy's slope in the pressure, where 1 Å³ is 6.24 meV/GPa. It's the crystal's change of volume at a fixed number of sites. An atom's listed neighbours are only its nearest, and may leave out bonds that are over about a tenth longer. A charged defect's values depend on where its electrons go, and have the Fermi level tied to the valence band's top unless they name the conduction band. Where a strain splits either edge, dipoles and slopes take its mean, while the series takes the highest valence state and the lowest conduction one. In this host two valleys of the valence band's top are nearly level, so its slope is a blend of theirs. Under biaxial strain the crystal is a film on the named plane with a free face, and under uniaxial stress a bar along the named direction with free sides, both by linear elasticity. The values hold only for the printed form and its copies under the host's symmetry. Any form on an unlike site or along an unlike bond wasn't strained, though it can lie close in energy and have slopes of the other sign.", "notes": ["By the search it can also take the charge 0 and +1, at which it wasn't strained."], "host_crystal": {"space_group": "P-3m1", "a_b_c_Å": {"HSE06": [3.919, 3.919, 6.139], "DD-r²SCAN": [3.923, 3.923, 6.111], "r²SCAN": [3.935, 3.935, 6.127]}, "volume_per_atom_Å3": {"HSE06": 16.33, "DD-r²SCAN": 16.29, "r²SCAN": 16.43}, "bulk_modulus_GPa": {"HSE06": 117, "DD-r²SCAN": 121, "r²SCAN": 116}, "elastic_constants_in_HSE06_GPa": {"C11": 215, "C12": 127, "C13": 83, "C14": 35, "C24": -35, "C33": 138, "C44": 63, "C56": 35, "C66": 44}, "band_gap_eV": {"HSE06": 5.28, "DD-r²SCAN": 6.05, "r²SCAN": 4.23}, "gap_under_pressure_meV_per_GPa": {"HSE06": 5.2, "DD-r²SCAN": 3.0, "r²SCAN": 1.8}, "dipole_to_add_per_unit_charge_for_the_conduction_band_in_HSE06_eV": [3.6, 3.6, -1.3, 0.0, 0.0, 0.0]}, "states": [{"charge": -1, "net_spin_μB": 0, "structure_in_HSE06": {"point_group_within_0.1_Å": "3m", "in_words": "One Sr has 4 O at 2.42 to 2.57 Å and 3 O at 2.85 Å, and lies on a site of La, which in the perfect crystal has 7 neighbours at a mean 2.53 Å.", "nearest_atoms_Å": ["Sr 0.00 0.00 0.00", "O 2.02 1.16 -0.68", "O 0.00 -2.33 -0.68", "O -2.02 1.16 -0.68", "O 0.00 0.00 -2.57", "O 2.05 -1.19 1.57", "O -2.05 -1.19 1.57", "O 0.00 2.38 1.57"]}, "Bader_charges_and_volumes_in_HSE06": "Sr +1.58 e and 16.8 Å³; the perfect host's La +2.13 e and 18.6 Å³; the perfect host's O -1.42 e and 14.8 Å³", "elastic_dipole_eV": {"HSE06": [3.0, 3.0, 1.0, 0.0, 0.0, 0.0], "DD-r²SCAN": [2.7, 2.7, 0.5, 0.0, 0.0, 0.0], "r²SCAN": [3.1, 3.1, 0.0, 0.0, 0.0, 0.0]}, "relaxation_volume_Å3": {"HSE06": 2.4, "DD-r²SCAN": 1.7, "r²SCAN": 1.5}, "relaxation_volume_with_the_Fermi_level_at_the_conduction_band_Å3": {"HSE06": 1.6, "DD-r²SCAN": 1.2, "r²SCAN": 1.2}, "slopes_of_the_formation_energy": {"meV_per_%_of_biaxial_strain": {"(0 0 1)": {"HSE06": -48, "DD-r²SCAN": -48, "r²SCAN": -62}}, "meV_per_%_of_strain_under_uniaxial_stress": {"[1 0 0]": {"HSE06": -8, "DD-r²SCAN": -9, "r²SCAN": -12}}}}], "agreement_of_the_methods": "Each of the defect's volumes and slopes has 3 methods. Of the 4 that aren't close to zero, they agree on every sign, and their range is a median 28% of the largest size.", "series_in_HSE06": {"hydrostatic_pressure": {"volume_change_%": [-1.5, 0.0, 1.5], "pressure_GPa": [1.81, 0.0, -1.7], "band_gap_eV": [5.284, 5.28, 5.272], "charge_-1": {"change_in_formation_energy_meV": [22, 0, -27], "mean_distance_from_Sr_to_its_4_nearest_O_Å": [2.448, 2.461, 2.472]}}, "biaxial_strain_on_(0 0 1)": {"strain_%": [-2.0, -1.0, 0.0, 1.0, 2.0], "stress_GPa": [-5.24, -2.52, 0.0, 2.3, 4.39], "volume_change_per_unit_strain": 0.79, "band_gap_eV": [5.377, 5.353, 5.28, 5.163, 5.05], "rise_of_the_valence_top_beyond_its_mean_slope_meV": [62, 15, 0, 29, 56], "charge_-1": {"change_in_formation_energy_meV": [23, 31, 0, -81, -168], "mean_distance_from_Sr_to_its_4_nearest_O_Å": [2.441, 2.45, 2.461, 2.472, 2.484]}}, "uniaxial_stress_along_[1 0 0]": {"strain_%": [-1.0, 0.0, 1.0], "stress_GPa": [-0.83, 0.0, 0.81], "volume_change_per_unit_strain": 0.13, "band_gap_eV": [5.257, 5.28, 5.249], "rise_of_the_valence_top_beyond_its_mean_slope_meV": [35, 0, 14], "charge_-1": {"change_in_formation_energy_meV": [-28, 0, -23], "mean_distance_from_Sr_to_its_4_nearest_O_Å": [2.458, 2.461, 2.462]}}}, "run_times": ["HSE06 relaxation and search for lower states of the perfect supercell, in the DFT code (120 atoms): 48 s on one H200.", "HSE06 relaxation and search for lower states, in the DFT code (120 atoms): 32 s on one H100.", "HSE06 relaxations and searches for lower states under strain of the perfect supercell, in the DFT code, 3 runs (120 atoms): 49 to 87 s each on one H200.", "HSE06 relaxations and searches for lower states under strain, in the DFT code (120 atoms): 203 s on one H100.", "DD-r²SCAN relaxation and search for lower states of the perfect supercell, in the DFT code (120 atoms): 39 s on one H200.", "DD-r²SCAN relaxation and search for lower states, in the DFT code (120 atoms): 40 s on one H100.", "r²SCAN relaxation and search for lower states of the perfect supercell, in the DFT code (120 atoms): 177 s on 8 vCPUs (AMD EPYC).", "r²SCAN relaxation and search for lower states, in the DFT code (120 atoms): 812 s on 8 vCPUs (Intel Xeon)."]}